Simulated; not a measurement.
{"material": "I4/m Nb₅Te₄(100) on Cm AlGa₃N₄(010) [wurtzite (11-20)]", "family": "metals on semiconductors and insulators", "design": {"substrate": "AlGa3N4", "film": "Nb5Te4", "fit": 1}, "method": "One abrupt interface between two stoichiometric slabs in vacuum, at 0 K, with the film strained to the substrate. Indices are on the axes of each space group's standard setting. Each crystal was relaxed beforehand in r²SCAN+rVV10 in VASP. The learned potential PET-MAD ranked its faces and endings, and with D3 chose the arrangement, and but for magnetic metals and some other magnets set the film's thinning and inner displacements and each slab's far face, which DFT holds as they are. r²SCAN+rVV10 in our DFT code (PAW, 480 eV, dipole correction) relaxed up to 6 Å on each side of the interface, and the same atoms of each slab alone, for up to three pairs of endings. The values are those of the pair with the highest work of separation less the cost of its two cuts, which is the potential's less what the bare slabs gain in DFT. Band edges are those of the unstrained bulk crystals in HSE06, plus any spin–orbit shift from r²SCAN in VASP, lined up by the atoms' potentials in each slab's middle, and followed to the interface along any field there.", "check_against_measurements": {"summary": "The barriers were compared with published measurements on 249 pairs, whatever face was measured and with a pair's two barriers related by its measured gap, and were 0.45 eV off for electrons and 0.53 for holes (root mean square), with the largest misses on wide gaps. Their differences between two substrates under one metal beat predicting none, though for electrons only narrowly without the gaps of over 5 eV, but those between two metals on one substrate didn't: they were 0.44 eV off against 0.38, though 70% of those measured at 0.2 eV or more had the right sign. The works were compared with those of 62 pairs, mostly from liquid drops on ceramics or glass and then raised by 28% (the median by which the solid metals' calculated surface energies exceed their liquids' measured surface tensions), and were 0.76 J/m² too high on average, most of all on nitrides, SiC and diamond, and their differences were worse than predicting none (1.04 against 0.54 J/m²). The dipole is unchecked. Where two metals' barriers were calculated to differ by 0.65 eV or more, the measured difference was typically a third of that, so a ranking of metals is the calculation's, and may not hold in real contacts. The 25 electron barriers that were calculated at 0.6 eV or less, with 1.5 eV or more for holes, were 0.5 eV too low on average. About a fifth of the library was added after this comparison: most of its magnets, ordered alloys and semimetals, every crystal of over 24 atoms, and those with Pr, Nd or a noble gas. Eleven electron barriers with those metals, seven of them Cr's, were then 0.77 eV off, or 0.43 without Cr on BN, which was 2.2 eV too low. Three more were stopped unfinished.", "properties": {"electron barrier": {"bar": "missed, with an error in a change of substrate of 0.63 eV, against a bar of 0.40 and 1.31 for predicting no change", "least_change_taken_as_resolved": "0.65 eV"}, "hole barrier": {"bar": "missed, with an error in a change of substrate of 0.80 eV, against a bar of 0.40 and 1.71 for predicting no change", "least_change_taken_as_resolved": "0.8 eV"}}, "failed": {"a barrier's change between two metals on one substrate": "an error of 0.44 eV, against a bar of 0.40 and 0.38 for predicting no change", "work of separation": "an error in a change of 1.04 J/m², against a bar of 0.45 and 0.54 for predicting no change"}}, "known_limit": "Against measurements of liquid metals on crystals with a gap, this method's works of separation did worse than predicting no change. They are those of ideal, clean faces, and can be many times the measured ones, above all on diamond, SiC and nitrides. Our DFT code often warns that a k-mesh, which is shifted off Γ, lacks the crystal's symmetry. For 107 bulk crystals with that warning, the HSE06 gaps were within 0.1 eV of VASP's. Its effect on the slabs is untested.", "warnings": ["AlGa₃N₄ is a small ordered cell, which stands for a crystal whose mixed atoms are usually disordered. Its gap and band edges may differ from a random one's by a few tenths of an eV.", "Nothing tests how far the two crystals would react in time, or whether this interface could be grown. Other faces, endings or oxygen contents can give very different values."], "substrate": {"formula": "AlGa3N4", "space_group": "Cm", "lattice_lengths_A": [11.642, 3.161, 5.475], "face": "(010)", "cells_in_the_ending": 1, "outer_planes_before_relaxing": "AlGa₃N₄, AlGa₃N₄ at 1.6 Å", "on_the_relaxed_bare_face": "each element's outermost atom lies at a depth of 0.0 Å for N, 0.2 Å for Ga and 0.3 Å for Al", "hse06_gap_eV": 3.73, "r2scan_rvv10_gap_without_spin_orbit_coupling_eV": 2.87, "spin_orbit_coupling_included": true, "bare_ionisation_energy_eV": 6.68, "bare_electron_affinity_eV": 2.95}, "film": {"formula": "Nb5Te4", "space_group": "I4/m", "lattice_lengths_A": [10.336, 10.336, 3.685], "face": "(100)", "cells_in_the_ending": 1, "outer_planes_before_relaxing": "Te, Nb at 1.0 Å, Nb at 1.7 Å, Te at 2.3 Å", "on_the_relaxed_bare_face": "each element's outermost atom lies at a depth of 0.0 Å for Te and 1.6 Å for Nb", "note": "The lattice lengths are the unstrained crystal's, and the bare levels the strained film's.", "bare_work_function_eV": 4.07}, "fit": "3 cells of Nb₅Te₄(100) on 2 of AlGa₃N₄(010), with [010] along [101], in 112.5 Å² and 273 atoms; the film is strained by −0.6% and −0.9% in the plane and +1.1% along its normal", "values": {"electron_barrier_eV": 1.64, "hole_barrier_eV": 2.09, "work_of_separation_J_per_m2": 0.22, "shortest_distance_across_A": 2.91, "interface_dipole_eV": -0.52}, "standard_errors": {}, "definitions": {"electron_barrier_eV": "The substrate's conduction edge less the Fermi level.", "hole_barrier_eV": "The Fermi level less the substrate's valence edge.", "work_of_separation_J_per_m2": "The energy to part the interface into two relaxed slabs, with the film still strained.", "shortest_distance_across_A": "The shortest distance between an atom of the substrate and one of the film.", "interface_dipole_eV": "How far joining raises the film's levels against the substrate's, from where a common vacuum level puts them."}, "search": ["the learned potential PET-MAD, with D3's dispersion, relaxed 32 placings, and has a work of separation of 0.28 J/m² for this one", "AlGa₃N₄ ends, before relaxing and in one cell of its face, in AlGa₃N₄, AlGa₃N₄ at 1.6 Å", "Nb₅Te₄ ends, before relaxing and in one cell of its face, in Te, Nb at 1.0 Å, Nb at 1.7 Å, Te at 2.3 Å", "AlGa₃N₄'s indices are on its ordered cell's axes, and its (010) is the (11-20) face of its parent wurtzite"], "other_endings": [], "bonding": "shortest distance across 2.91 Å (Te–Al, the film's atom first); contacts within 1.17 times their covalent radii and 0.7 Å of both atoms' shortest: Te–Al 0.9 per nm² at 2.91 Å", "structure": {"cell_A": [[0.001, 10.274, 0.0], [-10.951, 0.0, 0.0], [0.0, 0.0, 50.4]], "symbols": "Ga Ga Ga Al N N N N Ga Ga Ga Al N N N N Ga Ga Ga Al N N N N Ga Ga Ga Al N N N N Ga Ga Ga Al N N N N Ga Ga Ga Al N N N N Ga Ga Ga Al N N N N Ga Ga Ga Al N N N N Ga Ga Ga Al N N N N Ga Ga Ga Al N N N N Ga Ga Ga Al N N N N Ga Ga Ga Al N N N N Ga Ga Ga Al N N N N Ga Ga Ga Al N N N N Ga Ga Ga Al N N N N Ga Ga Ga Al N N N N Ga Ga Ga Al N N N N Ga Ga Ga Al N N N N Ga Ga Ga Al N N N N Ga Ga Ga Al N N N N Ga Ga Ga Al N N N N Ga Ga Ga Al N N N N Ga Ga Ga Al N N N N Ga Ga Ga Al N N N N Te Nb Nb Te Nb Te Nb Nb Te Te Nb Nb Te Nb Te Nb Nb Te Te Nb Nb Te Nb Te Nb Nb Te Te Nb Nb Te Nb Te Nb Nb Te Te Nb Nb Te Nb Te Nb Nb Te Te Nb Nb Te Nb Te Nb Nb Te Te Nb Nb Te Nb Te Nb Nb Te Te Nb Nb Te Nb Te Nb Nb Te Te Nb Nb Te Nb Te Nb Nb Te", "substrate_atoms": 192, "positions_from_the_learned_potential_A": [[-2.94, 5.03, 6.99], [-4.39, 2.45, 7.0], [-2.92, 10.17, 6.99], [-4.38, 7.61, 7.02], [-2.72, 3.22, 6.85], [-4.6, 0.65, 6.74], [-2.76, 8.36, 6.79], [-4.57, 5.85, 6.78], [-0.03, 0.0, 8.31], [-1.81, 7.72, 8.32], [-5.49, 5.15, 8.31], [-1.81, 2.59, 8.34], [-5.44, 8.32, 8.37], [-1.83, 5.78, 8.35], [-0.04, 3.2, 8.36], [-1.83, 0.69, 8.35], [-2.74, 5.14, 9.96], [-4.56, 2.58, 9.96], [-2.74, 0.01, 9.96], [-4.55, 7.72, 9.96], [-2.69, 3.17, 9.95], [-4.58, 0.63, 9.93], [-2.76, 8.34, 9.94], [-4.57, 5.81, 9.93], [0.0, 10.27, 11.52], [-1.82, 7.72, 11.52], [-5.47, 5.16, 11.52], [-1.82, 2.59, 11.52], [-5.43, 8.31, 11.52], [-1.82, 5.77, 11.52], [-0.03, 3.21, 11.52], [-1.82, 0.69, 11.52], [-2.74, 5.14, 13.1], [-4.56, 2.58, 13.1], [-2.73, 0.02, 13.1], [-4.56, 7.72, 13.1], [-2.7, 3.17, 13.1], [-4.56, 0.64, 13.1], [-2.77, 8.34, 13.1], [-4.55, 5.83, 13.1], [0.0, 10.27, 14.68], [-1.82, 7.72, 14.68], [-5.47, 5.16, 14.68], [-1.82, 2.59, 14.68], [-5.43, 8.31, 14.68], [-1.82, 5.77, 14.68], [-0.03, 3.21, 14.68], [-1.82, 0.69, 14.68], [-2.74, 5.14, 16.26], [-4.56, 2.58, 16.26], [-2.73, 0.02, 16.26], [-4.56, 7.72, 16.26], [-2.7, 3.17, 16.26], [-4.56, 0.64, 16.26], [-2.77, 8.34, 16.26], [-4.55, 5.83, 16.26], [0.0, 10.27, 17.84], [-1.82, 7.72, 17.84], [-5.47, 5.16, 17.84], [-1.82, 2.59, 17.84], [-5.43, 8.31, 17.84], [-1.82, 5.77, 17.84], [-0.03, 3.21, 17.84], [-1.82, 0.69, 17.84], [-2.74, 5.14, 19.43], [-4.55, 2.58, 19.4], [-2.72, 0.02, 19.42], [-4.55, 7.73, 19.42], [-2.7, 3.18, 19.42], [-4.56, 0.64, 19.42], [-2.77, 8.34, 19.42], [-4.55, 5.83, 19.42], [-0.0, 10.27, 20.98], [-1.81, 7.72, 20.98], [-5.47, 5.16, 20.97], [-1.81, 2.58, 20.98], [-5.43, 8.32, 20.99], [-1.83, 5.77, 21.03], [-0.03, 3.2, 21.0], [-1.82, 0.68, 21.01], [-2.77, 5.14, 22.65], [-4.54, 2.58, 22.54], [-2.74, 0.02, 22.63], [-4.54, 7.74, 22.6], [-2.7, 3.19, 22.55], [-4.55, 0.65, 22.57], [-2.76, 8.34, 22.59], [-4.56, 5.85, 22.58], [-0.2, 10.17, 23.96], [-1.65, 7.61, 23.96], [-5.66, 5.06, 23.92], [-1.77, 2.49, 24.01], [-5.44, 8.37, 24.1], [-1.87, 5.8, 24.26], [-0.09, 3.22, 24.12], [-1.83, 0.7, 24.18], [-8.41, 5.03, 6.99], [-9.87, 2.45, 7.0], [-8.39, 10.17, 6.99], [-9.86, 7.61, 7.02], [-8.2, 3.22, 6.85], [-10.07, 0.65, 6.74], [-8.24, 8.36, 6.79], [-10.05, 5.85, 6.78], [-5.5, 0.0, 8.31], [-7.28, 7.72, 8.32], [-0.01, 5.15, 8.31], [-7.29, 2.59, 8.34], [-10.91, 8.32, 8.37], [-7.3, 5.78, 8.35], [-5.52, 3.2, 8.36], [-7.3, 0.69, 8.35], [-8.22, 5.14, 9.96], [-10.03, 2.58, 9.96], [-8.21, 0.01, 9.96], [-10.03, 7.72, 9.96], [-8.17, 3.17, 9.95], [-10.05, 0.63, 9.93], [-8.24, 8.34, 9.94], [-10.04, 5.81, 9.93], [-5.47, 10.27, 11.52], [-7.3, 7.72, 11.52], [-10.94, 5.16, 11.52], [-7.3, 2.59, 11.52], [-10.91, 8.31, 11.52], [-7.3, 5.77, 11.52], [-5.51, 3.21, 11.52], [-7.29, 0.69, 11.52], [-8.21, 5.14, 13.1], [-10.04, 2.58, 13.1], [-8.2, 0.02, 13.1], [-10.03, 7.72, 13.1], [-8.17, 3.17, 13.1], [-10.04, 0.64, 13.1], [-8.25, 8.34, 13.1], [-10.03, 5.83, 13.1], [-5.47, 10.27, 14.68], [-7.3, 7.72, 14.68], [-10.94, 5.16, 14.68], [-7.3, 2.59, 14.68], [-10.91, 8.31, 14.68], [-7.3, 5.77, 14.68], [-5.51, 3.21, 14.68], [-7.29, 0.69, 14.68], [-8.21, 5.14, 16.26], [-10.04, 2.58, 16.26], [-8.2, 0.02, 16.26], [-10.03, 7.72, 16.26], [-8.17, 3.17, 16.26], [-10.04, 0.64, 16.26], [-8.25, 8.34, 16.26], [-10.03, 5.83, 16.26], [-5.47, 10.27, 17.84], [-7.3, 7.72, 17.84], [-10.94, 5.16, 17.84], [-7.3, 2.59, 17.84], [-10.91, 8.31, 17.84], [-7.3, 5.77, 17.84], [-5.51, 3.21, 17.84], [-7.29, 0.69, 17.84], [-8.21, 5.14, 19.43], [-10.03, 2.58, 19.42], [-8.2, 0.02, 19.42], [-10.03, 7.73, 19.42], [-8.18, 3.18, 19.42], [-10.04, 0.64, 19.42], [-8.25, 8.34, 19.42], [-10.03, 5.83, 19.43], [-5.48, 0.0, 20.97], [-7.29, 7.72, 20.98], [-10.95, 5.15, 20.98], [-7.3, 2.59, 20.98], [-10.9, 8.31, 21.01], [-7.31, 5.77, 21.03], [-5.51, 3.21, 20.96], [-7.3, 0.69, 21.01], [-8.24, 5.14, 22.64], [-10.04, 2.57, 22.61], [-8.22, 0.02, 22.63], [-10.02, 7.74, 22.62], [-8.2, 3.19, 22.57], [-10.04, 0.64, 22.6], [-8.25, 8.35, 22.59], [-10.04, 5.83, 22.61], [-5.66, 10.18, 23.94], [-7.12, 7.62, 23.93], [-0.19, 5.06, 23.94], [-7.15, 2.49, 23.95], [-10.92, 8.35, 24.14], [-7.34, 5.81, 24.23], [-5.5, 3.25, 24.01], [-7.3, 0.71, 24.14], [-3.4, 4.98, 43.66], [-1.58, 3.32, 42.09], [-1.58, 5.79, 41.54], [-3.4, 1.33, 41.02], [-3.4, 4.14, 40.09], [-3.4, 7.1, 39.74], [-1.58, 2.2, 39.0], [-1.57, 5.45, 38.28], [-1.57, 9.89, 38.0], [-3.4, 3.52, 37.28], [-3.4, 8.03, 37.0], [-10.7, 0.95, 36.26], [-1.58, 6.33, 35.65], [-1.58, 9.28, 35.02], [-1.58, 1.96, 34.39], [-3.4, 7.34, 33.78], [-10.7, 0.26, 33.05], [-3.38, 4.7, 32.9], [-1.57, 8.66, 32.04], [-1.58, 2.83, 31.77], [-1.6, 6.06, 31.07], [-3.43, 1.16, 30.39], [-10.8, 4.14, 29.85], [-10.75, 6.92, 28.93], [-1.79, 2.49, 28.57], [-1.86, 5.02, 27.92], [-10.7, 3.43, 26.85], [-7.05, 4.98, 43.66], [-5.23, 3.32, 42.09], [-5.23, 5.79, 41.54], [-7.05, 1.33, 41.02], [-7.05, 4.14, 40.09], [-7.05, 7.1, 39.74], [-5.23, 2.2, 39.0], [-5.23, 5.45, 38.28], [-5.22, 9.89, 38.0], [-7.05, 3.52, 37.28], [-7.05, 8.03, 37.0], [-3.4, 0.95, 36.26], [-5.23, 6.33, 35.65], [-5.23, 9.28, 35.02], [-5.23, 1.96, 34.39], [-7.05, 7.34, 33.78], [-3.4, 0.26, 33.05], [-7.09, 4.72, 32.86], [-5.23, 8.67, 32.07], [-5.22, 2.85, 31.82], [-5.2, 6.06, 31.18], [-7.0, 1.16, 30.36], [-3.46, 4.17, 30.02], [-3.45, 7.03, 29.13], [-5.16, 2.45, 28.54], [-5.2, 4.98, 27.95], [-3.43, 3.22, 26.34], [-10.7, 4.98, 43.66], [-8.88, 3.32, 42.09], [-8.88, 5.79, 41.54], [-10.7, 1.33, 41.02], [-10.7, 4.14, 40.09], [-10.7, 7.1, 39.74], [-8.88, 2.2, 39.0], [-8.88, 5.45, 38.28], [-8.88, 9.89, 38.0], [-10.7, 3.52, 37.28], [-10.7, 8.03, 37.0], [-7.05, 0.95, 36.26], [-8.88, 6.33, 35.65], [-8.88, 9.28, 35.02], [-8.88, 1.96, 34.39], [-10.7, 7.34, 33.78], [-7.05, 0.26, 33.05], [-10.7, 4.73, 32.78], [-8.88, 8.65, 32.03], [-8.89, 2.83, 31.75], [-8.9, 6.04, 31.02], [-10.74, 1.17, 30.28], [-6.93, 4.16, 30.01], [-6.98, 7.01, 29.13], [-8.76, 2.5, 28.69], [-8.69, 5.04, 28.06], [-7.08, 3.22, 26.6]], "relaxed_positions_A": [[-2.94, 5.03, 6.99], [-4.39, 2.45, 7.0], [-2.92, 10.17, 6.99], [-4.38, 7.61, 7.02], [-2.72, 3.22, 6.85], [-4.6, 0.65, 6.74], [-2.76, 8.36, 6.79], [-4.57, 5.85, 6.78], [-0.03, 0.0, 8.31], [-1.81, 7.72, 8.32], [-5.49, 5.15, 8.31], [-1.81, 2.59, 8.34], [-5.44, 8.32, 8.37], [-1.83, 5.78, 8.35], [-0.04, 3.2, 8.36], [-1.83, 0.69, 8.35], [-2.74, 5.14, 9.96], [-4.56, 2.58, 9.96], [-2.74, 0.01, 9.96], [-4.55, 7.72, 9.96], [-2.69, 3.17, 9.95], [-4.58, 0.63, 9.93], [-2.76, 8.34, 9.94], [-4.57, 5.81, 9.93], [0.0, 10.27, 11.52], [-1.82, 7.72, 11.52], [-5.47, 5.16, 11.52], [-1.82, 2.59, 11.52], [-5.43, 8.31, 11.52], [-1.82, 5.77, 11.52], [-0.03, 3.21, 11.52], [-1.82, 0.69, 11.52], [-2.74, 5.14, 13.1], [-4.56, 2.58, 13.1], [-2.73, 0.02, 13.1], [-4.56, 7.72, 13.1], [-2.7, 3.17, 13.1], [-4.56, 0.64, 13.1], [-2.77, 8.34, 13.1], [-4.55, 5.83, 13.1], [0.0, 10.27, 14.68], [-1.82, 7.72, 14.68], [-5.47, 5.16, 14.68], [-1.82, 2.59, 14.68], [-5.43, 8.31, 14.68], [-1.82, 5.77, 14.68], [-0.03, 3.21, 14.68], [-1.82, 0.69, 14.68], [-2.74, 5.14, 16.26], [-4.56, 2.58, 16.26], [-2.73, 0.02, 16.26], [-4.56, 7.72, 16.26], [-2.7, 3.17, 16.26], [-4.56, 0.64, 16.26], [-2.77, 8.34, 16.26], [-4.55, 5.83, 16.26], [0.0, 10.27, 17.84], [-1.82, 7.72, 17.84], [-5.47, 5.16, 17.84], [-1.82, 2.59, 17.84], [-5.43, 8.31, 17.84], [-1.82, 5.77, 17.84], [-0.03, 3.21, 17.84], [-1.82, 0.69, 17.84], [-2.74, 5.14, 19.43], [-4.56, 2.58, 19.42], [-2.73, 0.03, 19.43], [-4.56, 7.73, 19.42], [-2.7, 3.18, 19.42], [-4.56, 0.64, 19.42], [-2.77, 8.35, 19.42], [-4.55, 5.83, 19.42], [-0.0, 10.28, 20.99], [-1.82, 7.72, 20.99], [-5.48, 5.16, 20.98], [-1.82, 2.59, 20.99], [-5.43, 8.32, 20.99], [-1.83, 5.78, 21.02], [-0.02, 3.21, 20.98], [-1.82, 0.69, 21.01], [-2.77, 5.15, 22.65], [-4.56, 2.59, 22.58], [-2.74, 0.03, 22.63], [-4.55, 7.74, 22.61], [-2.72, 3.2, 22.56], [-4.56, 0.65, 22.58], [-2.78, 8.36, 22.58], [-4.56, 5.85, 22.59], [-0.2, 10.19, 23.96], [-1.67, 7.62, 23.96], [-5.65, 5.06, 23.95], [-1.75, 2.51, 24.0], [-5.46, 8.36, 24.11], [-1.87, 5.82, 24.23], [-0.1, 3.25, 24.06], [-1.84, 0.72, 24.17], [-8.41, 5.03, 6.99], [-9.87, 2.45, 7.0], [-8.39, 10.17, 6.99], [-9.86, 7.61, 7.02], [-8.2, 3.22, 6.85], [-10.07, 0.65, 6.74], [-8.24, 8.36, 6.79], [-10.05, 5.85, 6.78], [-5.5, 0.0, 8.31], [-7.28, 7.72, 8.32], [-0.01, 5.15, 8.31], [-7.29, 2.59, 8.34], [-10.91, 8.32, 8.37], [-7.3, 5.78, 8.35], [-5.52, 3.2, 8.36], [-7.3, 0.69, 8.35], [-8.22, 5.14, 9.96], [-10.03, 2.58, 9.96], [-8.21, 0.01, 9.96], [-10.03, 7.72, 9.96], [-8.17, 3.17, 9.95], [-10.05, 0.63, 9.93], [-8.24, 8.34, 9.94], [-10.04, 5.81, 9.93], [-5.47, 10.27, 11.52], [-7.3, 7.72, 11.52], [-10.94, 5.16, 11.52], [-7.3, 2.59, 11.52], [-10.91, 8.31, 11.52], [-7.3, 5.77, 11.52], [-5.51, 3.21, 11.52], [-7.29, 0.69, 11.52], [-8.21, 5.14, 13.1], [-10.04, 2.58, 13.1], [-8.2, 0.02, 13.1], [-10.03, 7.72, 13.1], [-8.17, 3.17, 13.1], [-10.04, 0.64, 13.1], [-8.25, 8.34, 13.1], [-10.03, 5.83, 13.1], [-5.47, 10.27, 14.68], [-7.3, 7.72, 14.68], [-10.94, 5.16, 14.68], [-7.3, 2.59, 14.68], [-10.91, 8.31, 14.68], [-7.3, 5.77, 14.68], [-5.51, 3.21, 14.68], [-7.29, 0.69, 14.68], [-8.21, 5.14, 16.26], [-10.04, 2.58, 16.26], [-8.2, 0.02, 16.26], [-10.03, 7.72, 16.26], [-8.17, 3.17, 16.26], [-10.04, 0.64, 16.26], [-8.25, 8.34, 16.26], [-10.03, 5.83, 16.26], [-5.47, 10.27, 17.84], [-7.3, 7.72, 17.84], [-10.94, 5.16, 17.84], [-7.3, 2.59, 17.84], [-10.91, 8.31, 17.84], [-7.3, 5.77, 17.84], [-5.51, 3.21, 17.84], [-7.29, 0.69, 17.84], [-8.21, 5.14, 19.43], [-10.03, 2.58, 19.42], [-8.2, 0.03, 19.43], [-10.03, 7.73, 19.42], [-8.18, 3.18, 19.42], [-10.03, 0.64, 19.42], [-8.24, 8.35, 19.42], [-10.03, 5.83, 19.42], [-5.48, 0.0, 20.98], [-7.3, 7.72, 20.99], [-10.95, 5.16, 20.98], [-7.3, 2.59, 21.0], [-10.9, 8.32, 20.99], [-7.32, 5.77, 21.03], [-5.51, 3.21, 20.98], [-7.3, 0.69, 21.01], [-8.24, 5.14, 22.65], [-10.04, 2.59, 22.6], [-8.22, 0.04, 22.64], [-10.03, 7.75, 22.61], [-8.19, 3.19, 22.61], [-10.04, 0.65, 22.59], [-8.25, 8.36, 22.59], [-10.04, 5.85, 22.6], [-5.66, 10.18, 23.96], [-7.14, 7.61, 23.96], [-0.19, 5.07, 23.94], [-7.16, 2.51, 24.04], [-10.94, 8.37, 24.11], [-7.33, 5.8, 24.22], [-5.5, 3.24, 24.07], [-7.3, 0.72, 24.17], [-3.34, 4.91, 44.01], [-1.52, 3.25, 42.44], [-1.51, 5.73, 41.89], [-3.34, 1.27, 41.37], [-3.34, 4.08, 40.44], [-3.34, 7.03, 40.09], [-1.51, 2.14, 39.34], [-1.51, 5.39, 38.62], [-1.51, 9.83, 38.35], [-3.34, 3.46, 37.63], [-3.34, 7.96, 37.34], [-10.64, 0.88, 36.61], [-1.51, 6.26, 36.0], [-1.51, 9.22, 35.37], [-1.51, 1.9, 34.74], [-3.34, 7.27, 34.13], [-10.64, 0.2, 33.39], [-3.34, 4.67, 33.19], [-1.51, 8.57, 32.39], [-1.56, 2.75, 32.13], [-1.56, 6.0, 31.41], [-3.35, 1.08, 30.68], [-10.68, 4.05, 30.26], [-10.65, 6.87, 29.4], [-1.6, 2.43, 28.87], [-1.56, 4.87, 28.29], [-10.61, 3.15, 26.96], [-6.99, 4.91, 44.01], [-5.17, 3.25, 42.44], [-5.16, 5.73, 41.89], [-6.99, 1.27, 41.37], [-6.99, 4.08, 40.44], [-6.99, 7.03, 40.09], [-5.16, 2.14, 39.34], [-5.16, 5.39, 38.62], [-5.16, 9.83, 38.35], [-6.99, 3.46, 37.63], [-6.99, 7.96, 37.34], [-3.34, 0.88, 36.61], [-5.16, 6.26, 36.0], [-5.16, 9.22, 35.37], [-5.16, 1.9, 34.74], [-6.99, 7.27, 34.13], [-3.34, 0.2, 33.39], [-6.98, 4.67, 33.17], [-5.16, 8.58, 32.39], [-5.15, 2.75, 32.14], [-5.15, 6.02, 31.42], [-6.94, 1.08, 30.67], [-3.38, 4.06, 30.29], [-3.34, 6.9, 29.38], [-5.1, 2.41, 28.81], [-5.12, 4.87, 28.25], [-3.3, 3.23, 26.68], [-10.64, 4.91, 44.01], [-8.82, 3.25, 42.44], [-8.81, 5.73, 41.89], [-10.64, 1.27, 41.37], [-10.64, 4.08, 40.44], [-10.64, 7.03, 40.09], [-8.81, 2.14, 39.34], [-8.81, 5.39, 38.62], [-8.81, 9.83, 38.35], [-10.64, 3.46, 37.63], [-10.64, 7.96, 37.34], [-6.99, 0.88, 36.61], [-8.81, 6.26, 36.0], [-8.81, 9.22, 35.37], [-8.81, 1.9, 34.74], [-10.64, 7.27, 34.13], [-6.99, 0.2, 33.39], [-10.63, 4.66, 33.13], [-8.81, 8.57, 32.38], [-8.77, 2.74, 32.11], [-8.77, 5.99, 31.39], [-10.66, 1.11, 30.68], [-6.89, 4.05, 30.28], [-6.96, 6.87, 29.37], [-8.78, 2.43, 28.95], [-8.8, 4.87, 28.35], [-7.04, 3.21, 26.86]], "largest_force_eV_per_A": 0.061}, "run_times": ["structure search with the learned potential PET-MAD and D3 (273 atoms): 1,006 s on 16 vCPUs (AMD EPYC).", "r²SCAN+rVV10 potentials and edges of a bulk crystal in our DFT code (8 atoms): 8 s on 16 vCPUs (Intel Xeon).", "HSE06 band edges of a bulk crystal in our DFT code (8 atoms): 14 s on 16 vCPUs (Intel Xeon).", "r²SCAN+rVV10 relaxation of a slab in our DFT code, 3 runs (81 to 273 atoms): 146 to 3,785 s each on 16 vCPUs (AMD EPYC, Intel Xeon).", "r²SCAN+rVV10 single point of a slab in our DFT code (273 atoms): 751 s on 60 vCPUs (Intel Xeon).", "r²SCAN+rVV10 single point of a slab in our DFT code, 2 runs (81 to 192 atoms): 123 to 258 s each on 16 vCPUs (AMD EPYC)."]}